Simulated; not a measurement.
{"reaction": "Mo(N(CH3)2)4 + SiH3NHSiH3 → Mo(N(SiH3)2)(N(CH3)2)3 + HN(CH3)2", "site": "SiH3NHSiH3 stands for an imide bridge. The surface is silicon nitride.", "what": "Exchange. It breaks Mo–N and H–N, and makes Mo–N and H–N.", "about": "In area-selective deposition, unwanted growth often starts at a few sites or flaws of the surface that should stay bare. This is one first reaction at such a site, of a precursor, a fragment of one, an inhibitor, a co-reactant or a by-product. The second reactant is a small molecule that stands for one site of a surface, and its other groups only cap the bonds that would go on into the solid. It's free in the gas, so it lacks the solid's stiffness, crowding and neighbouring sites, and a cap that bends round and binds can set a value or a trend. Each molecule is taken as a monomer, though some dimerise, as many of Al's do. The entropies and rates are those of two free molecules, so they don't give a chance of sticking to a surface. The reaction was listed by rule, so the same pair may react faster in another way, and its molecules may never have been made. A complex may be held by a cap, and needn't be the lowest. Formulas show which atoms were joined at the start, and no multiple bonds.", "method": {"program": "PySCF 2.15.1, in Gaussian basis sets with density fitting. Elements beyond Kr have scalar-relativistic core potentials, and lighter ones no relativity.", "search": "The learned potential OrbMol-v2 searched each molecule's shapes, conformers and spins. It sought the path from random guesses with the bonds half made, and by drawing the free molecules together, and followed each saddle down on both sides. Isomers of one complex are taken to interconvert freely.", "structures": "The lowest few forms of each molecule and the lowest path's saddles were relaxed in ωB97X-D3(BJ), in def2-TZVP with def2-SVP on C and H. So were that path's intermediates, and the reactants' complex and the deepest one where the potential binds them by over 34 kJ/mol, in one whole spin. That functional also gave the harmonic vibrations (by finite differences), the dipoles, the Mayer bond orders and the Hirshfeld charges, whose free atoms are spherical, spin-restricted Hartree–Fock ones.", "energies": "Single points on those structures in def2-TZVPD, with no counterpoise correction. ωB97M-V is the main method, and each molecule has the spin that is lowest in it. Open shells are unrestricted, and so is a singlet saddle, pair's complex or molecule with a partly filled d shell, where ωB97X-D3(BJ) finds that lower. Those states were tested for stability only in that functional, from which the others start. The d⁰ molecules of Cr, Ru and Os were tested too, unless a doubt says otherwise, but are taken as open shells only where all four functionals prefer that by 8 kJ/mol or more, since exact exchange favours it. Other singlet molecules are restricted and untested. r²SCAN has no exact exchange, and usually puts barriers too low. Spin–orbit coupling is left out, but for the levels of free O, OH and halogen atoms, which are from separate first-order PBE0 runs in our DFT code.", "thermal_terms": "Ideal gases at 1 bar, of rigid rotors with unscaled harmonic vibrations, each in one conformer. The entropy of modes under about 100 cm⁻¹ is damped by Grimme's formula. All the methods share these terms.", "rates": "Transition-state theory from the free reactants over each saddle, with Eckart's tunnelling. That is in series with their meeting, as hard spheres 5 Å across, and with the products' parting, by detailed balance with such a meeting (or for a single product, with its falling apart at kT/h). They're forward rates, in the limit of high pressure, with any complex in a steady state. An error of 10 kJ/mol changes one eightfold at 300 °C. The shared entropies' error can be tenfold too, and isn't in the spread."}, "known_errors": ["Against measurements on small molecules, ωB97M-V missed three of our five marks. Its reaction enthalpies are off by 7 kJ/mol on average (8%) in 27 cases with no transition metal, which passed, and by 20 (24%) in 14 with one, which missed. Its 16 rates of abstraction are off threefold on average, which passed. Its 12 other rates are off twentyfold, and their changes between like cases by 106%, which missed. The worst are its only two of transition metals: Ti(NMe2)4 with NH3 is ten million times too slow, for no known reason, and Fe(CO)4 with H2, which changes spin, 20,000 times too fast. Its 20 activation energies are off by 7 kJ/mol (42%), which missed. In that order CCSD(T), which lacks that Ti case, is off by 6%, 16%, elevenfold, eightfold and 21%. Four more cases have no calculated rate. Nearly all the rates are of silanes and germanes, and none is of Mo, W, Ru, Rh or Ir, nor of an exchange between centres, a silylation, an addition to an oxo or a transfer of O.", "In 47 random cases with a rate, most of them small, a separate search from other random starts gave one over ten times higher in 1 (2%), by 300,000 times, and over ten times lower in 2.", "DFT refines only the potential's lowest saddle for a stage, unless that fails. ", "No site's model was checked against a measurement on a surface. So a small difference between two sites may be chance."], "molecules": {"Mo(N(CH3)2)4": {"spin": "singlet", "reacting_bonds": ["Mo–N 1.93 Å, order 0.96"], "charges_e": ["Mo +0.64"], "dipole_D": 0.0, "symmetry_number": 4}, "SiH3NHSiH3": {"spin": "singlet", "reacting_bonds": ["H–N 1.01 Å, order 0.91"], "dipole_D": 0.92, "symmetry_number": 2}, "Mo(N(SiH3)2)(N(CH3)2)3": {"spin": "singlet", "other_spins_over_it_kJ_mol": {"triplet": {"ωB97M-V": 36.1, "PW6B95-D3(BJ)": 36.9, "PBE0-D3(BJ)": 29.1, "r²SCAN-D4": 23.8}}, "reacting_bonds": ["Mo–N 2.00 Å, order 0.79"], "charges_e": ["Mo +0.66"], "dipole_D": 2.63, "symmetry_number": 1}, "HN(CH3)2": {"spin": "singlet", "reacting_bonds": ["H–N 1.01 Å, order 0.98"], "dipole_D": 1.07, "symmetry_number": 1}}, "reaction_enthalpy_at_298_K_kJ_mol": {"ωB97M-V": -5.9, "PW6B95-D3(BJ)": -12.6, "PBE0-D3(BJ)": -8.6, "r²SCAN-D4": -5.6, "range": "7.0 kJ/mol, 86% of their mean size", "signs": "agree"}, "of_which_zero_point_kJ_mol": 4.5, "reaction_entropy_at_298_K_J_mol_K": 7.3, "ωB97M-V_reaction_free_energy_at_1_bar_kJ_mol": {"100 °C": -8.7, "200 °C": -9.6, "300 °C": -10.4, "400 °C": -11.3}, "paths": [{"whole_spin": "singlet", "tries": 248, "path": "The lowest found. A lower one may exist.", "stages": [{"saddle_between": "the reactants' complex and the products' complex, by descents on the potential, whose saddle is like this one", "imaginary_mode_cm-1": "1091i", "enthalpy_over_the_free_reactants_at_298_K_kJ_mol": {"ωB97M-V": 38.0, "PW6B95-D3(BJ)": 31.3, "PBE0-D3(BJ)": 32.2, "r²SCAN-D4": 33.4, "range": "6.7 kJ/mol, 20% of their mean size", "signs": "agree"}, "of_which_zero_point_kJ_mol": 0.8, "entropy_at_298_K_J_mol_K": -205.2, "parting": ["Mo–N 2.14 Å, order 0.61", "H–N 1.23 Å, order 0.51"], "forming": ["Mo–N 2.51 Å, order 0.29", "H–N 1.33 Å, order 0.39"], "charge_on_the_first_reactants_atoms_e": 0.26, "structure_Å": "Mo 0.00 0.00 0.00; C 2.52 -0.66 -1.51; H 3.50 -0.61 -1.00; H 2.72 -0.54 -2.60; H 2.11 -1.67 -1.36; N 1.60 0.35 -1.03; C 2.17 1.68 -1.18; H 1.47 2.44 -0.79; H 2.37 1.92 -2.25; H 3.13 1.78 -0.64; C -2.03 2.20 0.01; H -2.16 1.79 1.02; H -3.01 2.20 -0.50; H -1.71 3.25 0.10; N -1.04 1.43 -0.72; C -0.93 1.89 -2.10; H -0.17 1.32 -2.64; H -1.89 1.78 -2.63; H -0.65 2.96 -2.14; C 0.02 -3.09 -0.14; H 0.05 -3.02 0.96; H 1.05 -3.22 -0.50; H -0.54 -4.01 -0.39; N -0.64 -1.92 -0.69; C -0.83 -2.00 -2.13; H -1.40 -2.90 -2.40; H -1.40 -1.12 -2.48; H 0.13 -2.02 -2.68; C 1.80 -0.62 2.09; H 2.76 -0.08 2.07; H 1.86 -1.45 1.37; H 1.67 -1.08 3.09; N 0.69 0.26 1.77; C 0.63 1.46 2.58; H 0.49 1.21 3.65; H 1.56 2.05 2.49; H -0.22 2.08 2.27; Si -1.95 -1.10 2.63; H -1.80 0.17 3.40; H -3.15 -1.78 3.22; H -0.79 -1.97 2.93; N -2.17 -0.84 0.95; H -1.64 -1.59 0.13; Si -3.75 -0.54 0.35; H -3.67 -0.17 -1.09; H -4.45 0.55 1.08; H -4.62 -1.75 0.45"}], "lowest_complexes_found": [{"what": "the products' complex", "enthalpy_over_the_free_reactants_at_298_K_kJ_mol": {"ωB97M-V": -31.3, "PW6B95-D3(BJ)": -36.9, "PBE0-D3(BJ)": -23.1, "r²SCAN-D4": -21.5, "range": "15.4 kJ/mol, 55% of their mean size", "signs": "agree"}, "entropy_at_298_K_J_mol_K": -196.1, "parting": ["Mo–N 2.49 Å, order 0.25", "H–N 2.83 Å, order 0.00"], "forming": ["Mo–N 2.02 Å, order 0.70", "H–N 1.01 Å, order 0.93"], "other_bonds_between_the_two": ["Mo–Si 3.19 Å, order 0.12"], "charge_on_the_first_reactants_atoms_e": 0.24}]}], "rates": {"°C": [100, 200, 300, 400], "log10_rate_constant_cm3_per_molecule_and_s": {"ωB97M-V": [-22.0, -20.7, -19.8, -19.1], "PW6B95-D3(BJ)": [-21.0, -19.9, -19.1, -18.5], "PBE0-D3(BJ)": [-21.2, -20.0, -19.2, -18.6], "r²SCAN-D4": [-21.3, -20.2, -19.3, -18.7], "range": [1.0, 0.8, 0.7, 0.6]}, "ωB97M-V_log10_chance_per_collision": [-12.4, -11.2, -10.3, -9.6], "ωB97M-V_limited_at_300_°C_by": "a saddle", "ωB97M-V_tunnelling_factor_at_the_highest_saddle": [2.3, 1.7, 1.4, 1.3]}, "run_times": ["search over shapes, conformers and spins, with the learned potential OrbMol-v2, 2 runs (37 atoms): 221 to 236 s each on 16 vCPUs (AMD EPYC, Intel Xeon).", "ωB97X-D3(BJ) relaxations and vibrations, and single points in four functionals, in PySCF (37 atoms): 9,004 s on 16 vCPUs (AMD EPYC).", "search over shapes, conformers and spins, with the learned potential OrbMol-v2, 2 runs (10 atoms): 15 to 25 s each on 4 vCPUs (AMD EPYC).", "ωB97X-D3(BJ) relaxations and vibrations, and single points in four functionals, in PySCF, 2 runs (10 atoms): 95 to 154 s each on 4 vCPUs (AMD EPYC, Intel Xeon).", "ωB97X-D3(BJ) relaxations and vibrations, and single points in four functionals, in PySCF (37 atoms): 10,430 s on 32 vCPUs (Intel Xeon).", "search for a reaction's path, with the learned potential OrbMol-v2 (47 atoms): 2,277 s on 16 vCPUs (Intel Xeon).", "ωB97X-D3(BJ) saddle search and vibrations, and single points in four functionals, in PySCF (47 atoms): 12,303 s on 32 vCPUs (AMD EPYC).", "ωB97X-D3(BJ) relaxation of a complex, its vibrations, and single points in four functionals, in PySCF (47 atoms): 24,024 s on 32 vCPUs (Intel Xeon).", "search for a reaction's path, with the learned potential OrbMol-v2 (47 atoms): 2,449 s on 32 vCPUs (AMD EPYC)."]}